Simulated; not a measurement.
{"material": "Fm-3m MgS(100) on 4H SiC(11-20)", "family": "junctions of semiconductors and insulators", "design": {"substrate": "SiC 4H", "film": "MgS", "fit": 1}, "method": "One abrupt interface between two stoichiometric slabs in vacuum, at 0 K, with the film strained to the substrate. Indices are on the axes of each space group's standard setting. Each crystal was relaxed beforehand in r²SCAN+rVV10 in VASP. The learned potential PET-MAD ranked its faces and endings, and with D3 chose the arrangement, and but for magnetic metals and some other magnets set the film's thinning and inner displacements and each slab's far face, which DFT holds as they are. r²SCAN+rVV10 in our DFT code (PAW, 480 eV, dipole correction) relaxed up to 6 Å on each side of the interface, and the same atoms of each slab alone, for up to three pairs of endings. The values are those of the pair with the highest work of separation less the cost of its two cuts, which is the potential's less what the bare slabs gain in DFT. Band edges are those of the unstrained bulk crystals in HSE06, plus any spin–orbit shift from r²SCAN in VASP, lined up by the atoms' potentials in each slab's middle, and followed to the interface along any field there.", "check_against_measurements": {"summary": "The valence offsets were compared with published measurements on 103 pairs, whatever face was measured, and the conduction offsets on 40, many of them derived from measured gaps. They were 0.91 and 0.93 eV off (root mean square). Half of the valence offsets were within 0.38 eV, but 19 missed by over 1 eV, and the worst by 3.9 eV. Sorted afterwards, those with a face that is said to be made neutral by a partly filled plane, or with a warning of a field, did no better than predicting no change, and those with a gap of over 6 eV were about 1.2 eV off. The work and the dipole are unchecked. About a fifth of the library was added after this comparison: most of its magnets, ordered alloys and semimetals, every crystal of over 24 atoms, and those with Pr, Nd or a noble gas.", "properties": {"valence offset": {"bar": "missed, with a mean error in a change of 0.92 eV, against a bar of 0.35 and 1.76 for predicting no change", "least_change_taken_as_resolved": "0.95 eV"}, "conduction offset": {"bar": "missed, with a mean error in a change of 0.70 eV, against a bar of 0.35 and 1.42 for predicting no change", "least_change_taken_as_resolved": "0.95 eV"}}}, "known_limit": "Our DFT code often warns that a k-mesh, which is shifted off Γ, lacks the crystal's symmetry. For 107 bulk crystals with that warning, the HSE06 gaps were within 0.1 eV of VASP's. Its effect on the slabs is untested.", "warnings": ["Nothing tests how far the two crystals would react in time, or whether this interface could be grown. Other faces, endings or oxygen contents can give very different values."], "substrate": {"formula": "SiC", "space_group": "P6_3mc (4H)", "lattice_lengths_A": [3.074, 3.074, 10.063], "face": "(11-20)", "cells_in_the_ending": 1, "outer_planes_before_relaxing": "Si₄C₄, Si₄C₄ at 1.5 Å", "on_the_relaxed_bare_face": "each element's outermost atom lies at a depth of 0.0 Å for C and 0.2 Å for Si", "hse06_gap_eV": 3.14, "r2scan_rvv10_gap_without_spin_orbit_coupling_eV": 2.57, "spin_orbit_coupling_included": false, "bare_ionisation_energy_eV": 6.57, "bare_electron_affinity_eV": 3.43}, "film": {"formula": "MgS", "space_group": "Fm-3m", "lattice_lengths_A": [5.18, 5.18, 5.18], "face": "(100)", "cells_in_the_ending": 1, "outer_planes_before_relaxing": "MgS, MgS at 2.6 Å", "on_the_relaxed_bare_face": "each element's outermost atom lies at a depth of 0.0 Å for S and 0.2 Å for Mg", "note": "The lattice lengths are the unstrained crystal's, and the bare levels the strained film's.", "hse06_gap_eV": 3.83, "r2scan_rvv10_gap_without_spin_orbit_coupling_eV": 3.46, "spin_orbit_coupling_included": false, "bare_ionisation_energy_eV": 6.0, "bare_electron_affinity_eV": 2.17}, "fit": "4 cells of MgS(100) on 1 of SiC(11-20), with [001] along [1-100], in 53.6 Å² and 152 atoms; the film is strained by +2.8% and −2.9% in the plane and +0.3% along its normal", "values": {"valence_offset_eV": -1.5, "conduction_offset_eV": -0.81, "work_of_separation_J_per_m2": 2.06, "shortest_distance_across_A": 2.15, "interface_dipole_eV": -2.07, "alignment": "staggered (type II), with the lower conduction edge in MgS and the higher valence edge in SiC"}, "standard_errors": {}, "definitions": {"valence_offset_eV": "The film's valence edge less the substrate's.", "conduction_offset_eV": "The film's conduction edge less the substrate's.", "work_of_separation_J_per_m2": "The energy to part the interface into two relaxed slabs, with the film still strained.", "shortest_distance_across_A": "The shortest distance between an atom of the substrate and one of the film.", "interface_dipole_eV": "How far joining raises the film's levels against the substrate's, from where a common vacuum level puts them."}, "search": ["the learned potential PET-MAD, with D3's dispersion, relaxed 32 placings, and has a work of separation of 2.21 J/m² for this one", "SiC ends, before relaxing and in one cell of its face, in Si₄C₄, Si₄C₄ at 1.5 Å", "MgS ends, before relaxing and in one cell of its face, in MgS, MgS at 2.6 Å"], "other_endings": [], "bonding": "shortest distance across 2.15 Å (Mg–C, the film's atom first); contacts within 1.17 times their covalent radii and 0.7 Å of both atoms' shortest: Mg–C 7.5 per nm² at 2.15–2.18 Å, S–Si 7.5 per nm² at 2.32–2.39 Å", "structure": {"cell_A": [[5.324, 0.0, 0.0], [0.0, 10.063, 0.0], [0.0, 0.0, 48.0]], "symbols": "Si Si Si Si C C C C Si Si Si Si C C C C Si Si Si Si C C C C Si Si Si Si C C C C Si Si Si Si C C C C Si Si Si Si C C C C Si Si Si Si C C C C Si Si Si Si C C C C Si Si Si Si C C C C Si Si Si Si C C C C Si Si Si Si C C C C Si Si Si Si C C C C Mg S Mg S Mg S Mg S Mg S Mg S Mg S Mg S Mg S Mg S Mg S Mg S Mg S Mg S Mg S Mg S Mg S Mg S Mg S Mg S Mg S Mg S Mg S Mg S Mg S Mg S Mg S Mg S", "substrate_atoms": 96, "positions_from_the_learned_potential_A": [[2.85, 0.12, 6.92], [2.47, 5.15, 6.92], [1.08, 2.62, 6.95], [4.24, 7.65, 6.95], [2.64, 1.85, 6.68], [2.68, 6.88, 6.68], [0.9, 4.35, 6.76], [4.42, 9.38, 6.76], [0.02, 10.05, 8.2], [5.3, 5.02, 8.19], [3.54, 2.51, 8.17], [1.78, 7.54, 8.17], [5.3, 1.87, 8.22], [0.02, 6.9, 8.22], [3.55, 4.39, 8.21], [1.77, 9.42, 8.21], [2.67, 10.06, 9.78], [2.65, 5.03, 9.78], [0.88, 2.52, 9.78], [4.44, 7.55, 9.78], [2.66, 1.89, 9.75], [2.66, 6.92, 9.75], [0.87, 4.41, 9.77], [4.45, 9.44, 9.77], [0.0, 10.06, 11.3], [5.32, 5.03, 11.3], [3.55, 2.51, 11.3], [1.78, 7.54, 11.3], [5.32, 1.88, 11.3], [0.0, 6.91, 11.3], [3.55, 4.41, 11.3], [1.78, 9.44, 11.3], [2.66, 10.06, 12.84], [2.66, 5.03, 12.84], [0.89, 2.52, 12.84], [4.44, 7.55, 12.84], [2.66, 1.88, 12.84], [2.66, 6.92, 12.84], [0.89, 4.41, 12.84], [4.44, 9.44, 12.84], [0.0, 10.06, 14.38], [0.0, 5.03, 14.38], [3.55, 2.52, 14.38], [1.77, 7.55, 14.38], [0.0, 1.88, 14.38], [0.0, 6.92, 14.38], [3.55, 4.41, 14.38], [1.77, 9.44, 14.38], [2.66, 10.06, 15.91], [2.66, 5.03, 15.91], [0.89, 2.52, 15.91], [4.44, 7.55, 15.91], [2.66, 1.88, 15.91], [2.66, 6.92, 15.91], [0.89, 4.41, 15.91], [4.44, 9.44, 15.91], [0.0, 10.06, 17.45], [0.0, 5.03, 17.45], [3.55, 2.52, 17.45], [1.77, 7.55, 17.45], [0.0, 1.88, 17.45], [0.0, 6.92, 17.45], [3.55, 4.41, 17.45], [1.77, 9.44, 17.45], [2.67, 10.06, 18.98], [2.66, 5.03, 18.98], [0.88, 2.51, 18.99], [4.44, 7.55, 18.99], [2.66, 1.88, 18.98], [2.67, 6.91, 18.98], [0.88, 4.41, 18.99], [4.44, 9.44, 18.99], [0.02, 10.06, 20.53], [5.31, 5.03, 20.52], [3.54, 2.52, 20.52], [1.79, 7.55, 20.52], [5.32, 1.89, 20.52], [0.01, 6.92, 20.52], [3.53, 4.41, 20.51], [1.79, 9.44, 20.51], [2.69, 10.05, 22.07], [2.63, 5.02, 22.07], [0.86, 2.51, 22.1], [4.47, 7.54, 22.09], [2.63, 1.87, 22.06], [2.7, 6.91, 22.06], [0.87, 4.4, 22.08], [4.46, 9.43, 22.08], [0.14, 0.06, 23.51], [5.18, 5.09, 23.51], [3.61, 2.57, 23.47], [1.72, 7.6, 23.47], [5.28, 1.87, 23.56], [0.05, 6.9, 23.56], [3.51, 4.39, 23.52], [1.81, 9.42, 23.52], [2.66, 4.65, 41.14], [5.32, 4.65, 41.32], [0.0, 4.65, 38.71], [5.32, 2.14, 38.63], [2.66, 4.66, 36.06], [5.32, 4.66, 36.06], [5.32, 4.66, 33.46], [5.32, 7.17, 33.46], [2.66, 4.66, 30.86], [5.32, 4.66, 30.86], [0.04, 4.66, 28.34], [2.72, 4.66, 28.21], [2.81, 4.62, 25.58], [0.29, 4.6, 25.68], [2.66, 9.68, 41.14], [5.32, 9.68, 41.32], [0.0, 9.69, 38.71], [5.32, 7.17, 38.63], [2.66, 9.69, 36.06], [5.32, 9.69, 36.06], [5.32, 9.69, 33.46], [5.32, 2.14, 33.46], [2.66, 9.69, 30.86], [5.32, 9.69, 30.86], [5.28, 9.69, 28.34], [2.6, 9.69, 28.21], [2.52, 9.65, 25.58], [5.04, 9.63, 25.69], [5.32, 7.17, 41.14], [2.66, 7.17, 41.32], [2.66, 7.17, 38.71], [2.66, 4.65, 38.63], [5.32, 7.17, 36.06], [2.66, 7.17, 36.06], [2.66, 7.17, 33.46], [2.66, 9.69, 33.46], [5.32, 7.17, 30.86], [2.66, 7.17, 30.86], [2.6, 7.17, 28.31], [5.28, 7.17, 28.24], [5.12, 7.16, 25.69], [2.56, 7.11, 25.58], [5.32, 2.14, 41.14], [2.66, 2.14, 41.32], [2.66, 2.14, 38.71], [2.66, 9.68, 38.63], [5.32, 2.14, 36.06], [2.66, 2.14, 36.06], [2.66, 2.14, 33.46], [2.66, 4.66, 33.46], [5.32, 2.14, 30.86], [2.66, 2.14, 30.86], [2.72, 2.14, 28.31], [0.05, 2.14, 28.24], [0.21, 2.13, 25.69], [2.77, 2.08, 25.58]], "relaxed_positions_A": [[2.85, 0.12, 6.92], [2.47, 5.15, 6.92], [1.08, 2.62, 6.95], [4.24, 7.65, 6.95], [2.64, 1.85, 6.68], [2.68, 6.88, 6.68], [0.9, 4.35, 6.76], [4.42, 9.38, 6.76], [0.02, 10.05, 8.2], [5.3, 5.02, 8.19], [3.54, 2.51, 8.17], [1.78, 7.54, 8.17], [5.3, 1.87, 8.22], [0.02, 6.9, 8.22], [3.55, 4.39, 8.21], [1.77, 9.42, 8.21], [2.67, 10.06, 9.78], [2.65, 5.03, 9.78], [0.88, 2.52, 9.78], [4.44, 7.55, 9.78], [2.66, 1.89, 9.75], [2.66, 6.92, 9.75], [0.87, 4.41, 9.77], [4.45, 9.44, 9.77], [0.0, 10.06, 11.3], [5.32, 5.03, 11.3], [3.55, 2.51, 11.3], [1.78, 7.54, 11.3], [5.32, 1.88, 11.3], [0.0, 6.91, 11.3], [3.55, 4.41, 11.3], [1.78, 9.44, 11.3], [2.66, 10.06, 12.84], [2.66, 5.03, 12.84], [0.89, 2.52, 12.84], [4.44, 7.55, 12.84], [2.66, 1.88, 12.84], [2.66, 6.92, 12.84], [0.89, 4.41, 12.84], [4.44, 9.44, 12.84], [0.0, 10.06, 14.38], [0.0, 5.03, 14.38], [3.55, 2.52, 14.38], [1.77, 7.55, 14.38], [0.0, 1.88, 14.38], [0.0, 6.92, 14.38], [3.55, 4.41, 14.38], [1.77, 9.44, 14.38], [2.66, 10.06, 15.91], [2.66, 5.03, 15.91], [0.89, 2.52, 15.91], [4.44, 7.55, 15.91], [2.66, 1.88, 15.91], [2.66, 6.92, 15.91], [0.89, 4.41, 15.91], [4.44, 9.44, 15.91], [0.0, 10.06, 17.45], [0.0, 5.03, 17.45], [3.55, 2.52, 17.45], [1.77, 7.55, 17.45], [0.0, 1.88, 17.45], [0.0, 6.92, 17.45], [3.55, 4.41, 17.45], [1.77, 9.44, 17.45], [2.67, 10.06, 18.98], [2.66, 5.03, 18.98], [0.88, 2.51, 18.99], [4.44, 7.55, 18.99], [2.66, 1.88, 18.99], [2.67, 6.91, 18.99], [0.88, 4.41, 19.0], [4.44, 9.44, 19.0], [0.02, 10.06, 20.53], [5.31, 5.03, 20.53], [3.54, 2.52, 20.52], [1.78, 7.55, 20.52], [5.32, 1.89, 20.53], [0.01, 6.92, 20.53], [3.53, 4.41, 20.51], [1.79, 9.44, 20.51], [2.69, 10.05, 22.07], [2.63, 5.02, 22.07], [0.86, 2.51, 22.1], [4.46, 7.55, 22.1], [2.63, 1.87, 22.07], [2.7, 6.9, 22.07], [0.87, 4.4, 22.1], [4.46, 9.43, 22.1], [0.14, 0.07, 23.51], [5.18, 5.1, 23.51], [3.61, 2.57, 23.47], [1.71, 7.6, 23.47], [5.28, 1.87, 23.58], [0.04, 6.9, 23.58], [3.51, 4.39, 23.53], [1.81, 9.42, 23.53], [2.66, 4.65, 41.18], [5.33, 4.65, 41.37], [0.0, 4.65, 38.76], [5.32, 2.13, 38.68], [2.66, 4.65, 36.11], [5.32, 4.65, 36.11], [5.32, 4.65, 33.51], [5.32, 7.17, 33.51], [2.66, 4.65, 30.91], [5.32, 4.65, 30.91], [0.04, 4.66, 28.35], [2.72, 4.65, 28.29], [2.8, 4.62, 25.58], [0.26, 4.61, 25.75], [2.66, 9.68, 41.18], [5.33, 9.68, 41.37], [0.0, 9.68, 38.76], [5.32, 7.16, 38.68], [2.66, 9.68, 36.11], [5.32, 9.68, 36.11], [5.32, 9.68, 33.51], [5.32, 2.13, 33.51], [2.66, 9.68, 30.91], [5.32, 9.68, 30.91], [5.28, 9.69, 28.35], [2.6, 9.68, 28.29], [2.52, 9.65, 25.58], [5.06, 9.64, 25.75], [5.32, 7.16, 41.18], [2.66, 7.16, 41.37], [2.67, 7.16, 38.76], [2.66, 4.65, 38.68], [5.32, 7.17, 36.11], [2.66, 7.17, 36.11], [2.66, 7.17, 33.51], [2.66, 9.68, 33.51], [5.32, 7.17, 30.91], [2.66, 7.17, 30.91], [2.6, 7.17, 28.31], [5.28, 7.17, 28.31], [5.12, 7.16, 25.7], [2.56, 7.11, 25.65], [5.32, 2.13, 41.18], [2.66, 2.13, 41.37], [2.67, 2.13, 38.76], [2.66, 9.68, 38.68], [5.32, 2.13, 36.11], [2.66, 2.13, 36.11], [2.66, 2.13, 33.51], [2.66, 4.65, 33.51], [5.32, 2.13, 30.91], [2.66, 2.13, 30.91], [2.73, 2.14, 28.31], [0.05, 2.14, 28.31], [0.2, 2.13, 25.7], [2.77, 2.08, 25.65]], "largest_force_eV_per_A": 0.043}, "run_times": ["structure search with the learned potential PET-MAD and D3 (152 atoms): 481 s on 16 vCPUs (AMD EPYC).", "r²SCAN+rVV10 potentials and edges of a bulk crystal in our DFT code, 2 runs (2 to 8 atoms): 3 to 9 s each on 16 vCPUs (AMD EPYC).", "HSE06 band edges of a bulk crystal in our DFT code, 2 runs (2 to 8 atoms): 4 to 6 s each on 16 vCPUs (AMD EPYC).", "r²SCAN+rVV10 relaxation of a slab in our DFT code, 3 runs (56 to 152 atoms): 26 to 522 s each on 16 vCPUs (AMD EPYC, Intel Xeon).", "r²SCAN+rVV10 single point of a slab in our DFT code, 3 runs (56 to 152 atoms): 10 to 97 s each on 16 vCPUs (AMD EPYC, Intel Xeon)."]}